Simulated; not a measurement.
{"material": "P6₃/mmc MgMoN₂(0001) on Fd-3m ZnGa₂O₄(111)", "family": "junctions of semiconductors and insulators", "design": {"substrate": "ZnGa2O4", "film": "MgMoN2", "fit": 1}, "method": "One abrupt interface between two stoichiometric slabs in vacuum, at 0 K, with the film strained to the substrate. Indices are on the axes of each space group's standard setting. Each crystal was relaxed beforehand in r²SCAN+rVV10 in VASP. The learned potential PET-MAD ranked its faces and endings, and with D3 chose the arrangement, and but for magnetic metals and some other magnets set the film's thinning and inner displacements and each slab's far face, which DFT holds as they are. r²SCAN+rVV10 in our DFT code (PAW, 480 eV, dipole correction) relaxed up to 6 Å on each side of the interface, and the same atoms of each slab alone, for up to three pairs of endings. The values are those of the pair with the highest work of separation less the cost of its two cuts, which is the potential's less what the bare slabs gain in DFT. Band edges are those of the unstrained bulk crystals in HSE06, plus any spin–orbit shift from r²SCAN in VASP, lined up by the atoms' potentials in each slab's middle, and followed to the interface along any field there.", "check_against_measurements": {"summary": "The valence offsets were compared with published measurements on 103 pairs, whatever face was measured, and the conduction offsets on 40, many of them derived from measured gaps. They were 0.91 and 0.93 eV off (root mean square). Half of the valence offsets were within 0.38 eV, but 19 missed by over 1 eV, and the worst by 3.9 eV. Sorted afterwards, those with a face that is said to be made neutral by a partly filled plane, or with a warning of a field, did no better than predicting no change, and those with a gap of over 6 eV were about 1.2 eV off. The work and the dipole are unchecked. About a fifth of the library was added after this comparison: most of its magnets, ordered alloys and semimetals, every crystal of over 24 atoms, and those with Pr, Nd or a noble gas.", "properties": {"valence offset": {"bar": "missed, with a mean error in a change of 0.92 eV, against a bar of 0.35 and 1.76 for predicting no change", "least_change_taken_as_resolved": "0.95 eV"}, "conduction offset": {"bar": "missed, with a mean error in a change of 0.70 eV, against a bar of 0.35 and 1.42 for predicting no change", "least_change_taken_as_resolved": "0.95 eV"}}}, "known_limit": "Our DFT code often warns that a k-mesh, which is shifted off Γ, lacks the crystal's symmetry. For 107 bulk crystals with that warning, the HSE06 gaps were within 0.1 eV of VASP's. Its effect on the slabs is untested.", "warnings": ["Nothing tests how far the two crystals would react in time, or whether this interface could be grown. Other faces, endings or oxygen contents can give very different values."], "caution": "Some of these results are doubtful; see the notes after them.", "substrate": {"formula": "ZnGa2O4", "space_group": "Fd-3m", "lattice_lengths_A": [8.322, 8.322, 8.322], "face": "(111)", "cells_in_the_ending": 2, "outer_planes_before_relaxing": "Ga, Zn₂ at 0.6 Å, O₈ at 1.3 Å, Ga₆ at 2.4 Å", "on_the_relaxed_bare_face": "each element's outermost atom lies at a depth of 0.0 Å for Ga, 0.7 Å for Zn and 0.8 Å for O", "hse06_gap_eV": 4.42, "r2scan_rvv10_gap_without_spin_orbit_coupling_eV": 3.2, "spin_orbit_coupling_included": true, "bare_ionisation_energy_eV": 6.49, "bare_electron_affinity_eV": 2.07}, "film": {"formula": "MgMoN2", "space_group": "P6_3/mmc", "lattice_lengths_A": [2.906, 2.906, 10.504], "face": "(0001)", "cells_in_the_ending": 2, "outer_planes_before_relaxing": "Mg, N₂ at 1.3 Å, Mo₂ at 2.6 Å", "on_the_relaxed_bare_face": "each element's outermost atom lies at a depth of 0.0 Å for Mg, 1.1 Å for N and 2.3 Å for Mo", "note": "The lattice lengths are the unstrained crystal's, and the bare levels the strained film's.", "hse06_gap_eV": 1.28, "r2scan_rvv10_gap_without_spin_orbit_coupling_eV": 0.87, "spin_orbit_coupling_included": true, "bare_ionisation_energy_eV": 3.18, "bare_electron_affinity_eV": 1.9}, "fit": "8 cells of MgMoN₂(0001) on 2 of ZnGa₂O₄(111), with [1-210] along [1-10], in 60.0 Å² and 272 atoms; the film is strained by +1.2% and +1.2% in the plane and −0.3% along its normal", "values": {"valence_offset_eV": 4.19, "conduction_offset_eV": 1.05, "work_of_separation_J_per_m2": 4.48, "shortest_distance_across_A": 2.03, "interface_dipole_eV": 0.88, "alignment": "staggered (type II), with the lower conduction edge in ZnGa₂O₄ and the higher valence edge in MgMoN₂"}, "standard_errors": {"valence_offset_eV": 0.2, "conduction_offset_eV": 0.2, "interface_dipole_eV": 0.2}, "definitions": {"valence_offset_eV": "The film's valence edge less the substrate's.", "conduction_offset_eV": "The film's conduction edge less the substrate's.", "work_of_separation_J_per_m2": "The energy to part the interface into two relaxed slabs, with the film still strained.", "shortest_distance_across_A": "The shortest distance between an atom of the substrate and one of the film.", "interface_dipole_eV": "How far joining raises the film's levels against the substrate's, from where a common vacuum level puts them.", "standard_errors": "Rough allowances for tied endings, a field in a slab, charge in r²SCAN's bands or a semimetal's gap on the k-mesh. They aren't statistical, and leave out the method's own error."}, "search": ["the learned potential PET-MAD, with D3's dispersion, relaxed 32 placings, and has a work of separation of 4.62 J/m² for this one", "ZnGa₂O₄(111) is made neutral by a partly filled outer plane, and ends, before relaxing and in 2 cells of its face, in Ga, Zn₂ at 0.6 Å, O₈ at 1.3 Å, Ga₆ at 2.4 Å", "MgMoN₂(0001) is made neutral by a partly filled outer plane, and ends, before relaxing and in 2 cells of its face, in Mg, N₂ at 1.3 Å, Mo₂ at 2.6 Å"], "other_endings": [], "bonding": "shortest distance across 2.03 Å (Mg–O, the film's atom first); contacts within 1.17 times their covalent radii and 0.7 Å of both atoms' shortest: Mg–O 20.0 per nm² at 2.03–2.19 Å, N–Zn 6.7 per nm² at 2.03–2.10 Å, N–Ga 5.0 per nm² at 2.06 Å, Mg–Zn 3.3 per nm² at 2.72–2.73 Å", "structure": {"cell_A": [[-2.942, 5.096, 0.0], [-8.827, -5.096, 0.0], [0.0, 0.0, 60.48]], "symbols": "Ga Zn Zn O O O O O O O O Ga Ga Ga Ga Ga Ga O O O O O O O O Zn Zn Ga Ga Zn Zn O O O O O O O O Ga Ga Ga Ga Ga Ga O O O O O O O O Zn Zn Ga Ga Zn Zn O O O O O O O O Ga Ga Ga Ga Ga Ga O O O O O O O O Zn Zn Ga Ga Zn Zn O O O O O O O O Ga Ga Ga Ga Ga Ga O O O O O O O O Zn Zn Ga Mg N N Mo Mo N N Mg Mg N N Mo Mo N N Mg Mg N N Mo Mo N N Mg Mg N N Mo Mo N N Mg Mg N N Mo Mo N N Mg Mg N N Mo Mo N N Mg Mg N N Mo Mo N N Mg Mg N N Mo Mo N N Mg Mg N N Mo Mo N N Mg Mg N N Mo Mo N N Mg Mg N N Mo Mo N N Mg Mg N N Mo Mo N N Mg Mg N N Mo Mo N N Mg Mg N N Mo Mo N N Mg Mg N N Mo Mo N N Mg Mg N N Mo Mo N N Mg Mg N N Mo Mo N N Mg Mg N N Mo Mo N N Mg Mg N N Mo Mo N N Mg Mg N N Mo Mo N N Mg", "substrate_atoms": 112, "positions_from_the_learned_potential_A": [[-5.89, 3.39, 7.82], [-8.92, 1.65, 8.52], [-2.86, 1.74, 8.55], [-7.44, -2.47, 8.84], [-7.25, 2.6, 8.68], [-8.8, -0.12, 8.84], [-4.54, 2.58, 8.67], [-10.18, -2.48, 8.88], [-2.98, -0.13, 8.66], [-0.04, -0.02, 8.97], [-5.85, 0.02, 8.99], [-4.49, -0.83, 10.01], [-4.32, 4.3, 10.04], [-5.91, 1.62, 10.01], [-10.25, -0.83, 9.83], [-7.38, -0.87, 9.81], [-8.79, -3.37, 9.83], [-2.94, -1.69, 10.86], [-8.81, -1.69, 10.97], [-7.22, 0.8, 11.14], [-10.45, 0.76, 11.11], [-5.86, -1.56, 11.14], [-1.37, 0.77, 11.15], [-4.5, 0.8, 11.12], [-2.96, 3.53, 11.15], [-5.93, -3.42, 11.77], [-2.9, 1.72, 11.81], [-8.79, -5.08, 12.35], [-5.92, -0.02, 12.37], [-5.88, 3.4, 12.95], [-8.84, -1.7, 12.9], [-4.55, -0.77, 13.62], [-1.34, -0.77, 13.62], [-5.88, 1.54, 13.62], [-10.43, -0.77, 13.62], [-7.22, -0.77, 13.62], [-8.83, -3.55, 13.62], [-8.83, 1.7, 13.73], [-2.94, 1.7, 13.73], [-1.47, 0.85, 14.77], [-7.36, -4.25, 14.77], [-2.94, 3.4, 14.77], [-7.36, 0.85, 14.77], [-4.41, 0.85, 14.77], [-5.88, -1.7, 14.77], [-8.83, -5.1, 15.81], [-5.88, 0.0, 15.81], [-4.28, 2.47, 15.92], [-4.55, -2.63, 15.92], [-2.94, 0.16, 15.92], [-7.22, -2.63, 15.92], [-1.61, 2.47, 15.92], [-8.83, 0.16, 15.92], [-5.88, 3.4, 16.57], [-8.83, -1.7, 16.57], [-5.88, -3.4, 17.17], [-2.94, 1.7, 17.17], [-8.83, -5.1, 17.77], [-5.88, 0.0, 17.77], [-1.61, 0.93, 18.43], [-7.22, -4.17, 18.43], [-2.94, 3.24, 18.43], [-7.49, 0.93, 18.43], [-4.28, 0.93, 18.43], [-5.88, -1.85, 18.43], [-5.88, 3.4, 18.54], [-8.83, -1.7, 18.54], [-7.36, -2.55, 19.58], [-4.41, -2.55, 19.58], [-8.83, 0.0, 19.58], [-4.41, 2.55, 19.58], [-1.47, 2.55, 19.58], [-2.94, -0.0, 19.58], [-5.88, -3.4, 20.61], [-2.94, 1.7, 20.61], [-10.16, -0.93, 20.72], [-1.61, -0.93, 20.72], [-8.83, -3.24, 20.72], [-4.28, -0.93, 20.72], [-7.49, -0.93, 20.72], [-5.88, 1.85, 20.72], [-11.77, 0.0, 21.27], [-5.89, -0.0, 21.29], [-2.94, -1.69, 21.95], [-8.83, -1.7, 21.95], [-5.91, -3.41, 22.57], [-2.92, 1.71, 22.59], [-7.5, -2.45, 23.24], [-4.29, -2.47, 23.25], [-8.83, -0.17, 23.24], [-4.56, 2.63, 23.23], [-10.14, -2.45, 23.22], [-2.94, -0.18, 23.24], [-2.94, 5.09, 23.26], [-5.89, -0.02, 23.32], [-4.42, -0.83, 24.31], [-4.33, 4.28, 24.34], [-5.88, 1.67, 24.28], [-10.37, -0.82, 24.34], [-7.36, -0.84, 24.31], [-8.83, -3.47, 24.31], [-5.91, 3.36, 25.5], [-8.81, -1.71, 25.51], [-7.23, 0.77, 25.56], [-7.38, -4.25, 25.4], [-5.89, -1.57, 25.58], [-1.44, 0.84, 25.4], [-4.55, 0.77, 25.56], [-2.94, 3.42, 25.43], [-9.05, 0.03, 26.72], [-2.74, 0.07, 26.7], [-5.9, -0.01, 26.8], [-2.96, 0.02, 52.66], [-1.49, -0.84, 51.51], [-2.96, 1.67, 51.44], [-4.44, 0.85, 50.2], [-2.96, 3.36, 50.27], [-4.44, 4.22, 48.97], [-2.96, 1.7, 48.93], [-2.96, -0.02, 47.64], [-4.44, 2.54, 47.64], [-4.44, 0.83, 46.3], [-2.97, 3.38, 46.3], [-4.44, 4.23, 45.02], [-2.97, 1.68, 45.02], [-4.44, 0.83, 43.73], [-2.97, 3.38, 43.73], [-2.97, -0.02, 42.4], [-4.44, 2.53, 42.4], [-4.44, 4.23, 41.07], [-2.97, 1.68, 41.07], [-4.44, 0.83, 39.78], [-2.97, 3.38, 39.78], [-4.44, 4.23, 38.49], [-2.97, 1.68, 38.49], [-2.97, -0.02, 37.16], [-4.44, 2.53, 37.16], [-4.44, 0.83, 35.84], [-2.97, 3.38, 35.84], [-4.44, 4.23, 34.55], [-2.97, 1.68, 34.55], [-4.44, 0.83, 33.26], [-2.97, 3.38, 33.26], [-2.96, -0.01, 31.93], [-4.43, 2.54, 31.93], [-4.44, 4.23, 30.61], [-2.96, 1.69, 30.6], [-4.43, 0.83, 29.34], [-2.96, 3.39, 29.31], [-1.54, -0.89, 28.09], [-2.96, 1.67, 28.03], [-4.31, 2.6, 26.67], [-5.9, 0.02, 52.66], [-4.43, -0.84, 51.51], [-5.91, 1.67, 51.44], [-7.38, 0.85, 50.2], [-5.91, 3.36, 50.27], [-4.44, -0.88, 48.97], [-5.91, 1.7, 48.93], [-5.91, -0.02, 47.64], [-4.44, -2.56, 47.64], [-7.38, 0.83, 46.3], [-5.91, 3.38, 46.3], [-4.44, -0.87, 45.02], [-5.91, 1.68, 45.02], [-7.38, 0.83, 43.73], [-5.91, 3.38, 43.73], [-5.91, -0.02, 42.4], [-7.38, 2.53, 42.4], [-4.44, -0.87, 41.07], [-5.91, 1.68, 41.07], [-7.38, 0.83, 39.78], [-5.91, 3.38, 39.78], [-4.44, -0.87, 38.49], [-5.91, 1.68, 38.49], [-5.91, -0.02, 37.16], [-7.38, 2.53, 37.16], [-7.38, 0.83, 35.84], [-5.91, 3.38, 35.84], [-4.44, -0.87, 34.55], [-5.91, 1.68, 34.55], [-7.38, 0.83, 33.26], [-5.91, 3.38, 33.26], [-5.91, -0.01, 31.94], [-7.38, 2.53, 31.94], [-4.43, -0.86, 30.62], [-5.9, 1.68, 30.61], [-7.38, 0.83, 29.35], [-5.91, 3.38, 29.34], [-4.46, -0.85, 28.05], [-5.9, 1.65, 28.03], [-7.41, 2.51, 26.71], [-8.85, 0.02, 52.66], [-7.38, -0.84, 51.51], [-8.85, 1.67, 51.44], [-7.38, -4.25, 50.2], [-5.91, -1.73, 50.27], [-7.38, -0.88, 48.97], [-5.91, -3.4, 48.93], [-8.85, -0.02, 47.64], [-7.38, -2.56, 47.64], [-10.32, 0.83, 46.3], [-5.91, -1.71, 46.3], [-7.38, -0.87, 45.02], [-8.85, 1.68, 45.02], [-10.32, 0.83, 43.73], [-5.91, -1.71, 43.73], [-8.85, -0.02, 42.4], [-7.38, -2.56, 42.4], [-7.38, -0.87, 41.07], [-8.85, 1.68, 41.07], [-10.32, 0.83, 39.78], [-5.91, -1.71, 39.78], [-7.38, -0.87, 38.49], [-8.85, 1.68, 38.49], [-8.85, -0.02, 37.16], [-7.38, -2.56, 37.16], [-10.32, 0.83, 35.84], [-5.91, -1.71, 35.84], [-7.38, -0.87, 34.55], [-8.85, 1.68, 34.55], [-10.32, 0.83, 33.26], [-5.91, -1.71, 33.26], [-8.85, -0.02, 31.94], [-7.38, -2.57, 31.94], [-7.37, -0.86, 30.63], [-8.85, 1.68, 30.62], [-10.33, 0.83, 29.33], [-5.91, -1.72, 29.35], [-7.34, -0.85, 28.05], [-8.85, 1.67, 28.05], [-7.41, -2.67, 26.69], [-0.02, 0.02, 52.66], [-10.32, -0.84, 51.51], [-8.85, -3.43, 51.44], [-1.49, 0.85, 50.2], [-8.85, -1.73, 50.27], [-10.32, -0.88, 48.97], [-8.85, -3.4, 48.93], [-2.96, 5.08, 47.64], [-1.49, 2.54, 47.64], [-1.49, 0.83, 46.3], [-8.85, -1.71, 46.3], [-10.32, -0.87, 45.02], [-8.85, -3.41, 45.02], [-1.49, 0.83, 43.73], [-8.85, -1.71, 43.73], [-2.97, 5.08, 42.4], [-1.49, 2.53, 42.4], [-10.32, -0.87, 41.07], [-8.85, -3.41, 41.07], [-1.49, 0.83, 39.78], [-8.85, -1.71, 39.78], [-10.32, -0.87, 38.49], [-8.85, -3.41, 38.49], [-2.97, 5.08, 37.16], [-1.49, 2.53, 37.16], [-1.49, 0.83, 35.84], [-8.85, -1.71, 35.84], [-10.32, -0.87, 34.55], [-8.85, -3.41, 34.55], [-1.49, 0.83, 33.26], [-8.85, -1.71, 33.26], [-2.97, 5.08, 31.93], [-1.5, 2.53, 31.93], [-10.33, -0.87, 30.62], [-8.85, -3.42, 30.63], [-1.48, 0.83, 29.32], [-8.85, -1.72, 29.36], [-10.28, -0.89, 28.1], [-8.86, -3.37, 28.09], [-1.52, 2.52, 26.65]], "relaxed_positions_A": [[-5.89, 3.39, 7.82], [-8.92, 1.65, 8.52], [-2.86, 1.74, 8.55], [-7.44, -2.47, 8.84], [-7.25, 2.6, 8.68], [-8.8, -0.12, 8.84], [-4.54, 2.58, 8.67], [-10.18, -2.48, 8.88], [-2.98, -0.13, 8.66], [-0.04, -0.02, 8.97], [-5.85, 0.02, 8.99], [-4.49, -0.83, 10.01], [-4.32, 4.3, 10.04], [-5.91, 1.62, 10.01], [-10.25, -0.83, 9.83], [-7.38, -0.87, 9.81], [-8.79, -3.37, 9.83], [-2.94, -1.69, 10.86], [-8.81, -1.69, 10.97], [-7.22, 0.8, 11.14], [-10.45, 0.76, 11.11], [-5.86, -1.56, 11.14], [-1.37, 0.77, 11.15], [-4.5, 0.8, 11.12], [-2.96, 3.53, 11.15], [-5.93, -3.42, 11.77], [-2.9, 1.72, 11.81], [-8.79, -5.08, 12.35], [-5.92, -0.02, 12.37], [-5.88, 3.4, 12.95], [-8.84, -1.7, 12.9], [-4.55, -0.77, 13.62], [-1.34, -0.77, 13.62], [-5.88, 1.54, 13.62], [-10.43, -0.77, 13.62], [-7.22, -0.77, 13.62], [-8.83, -3.55, 13.62], [-8.83, 1.7, 13.73], [-2.94, 1.7, 13.73], [-1.47, 0.85, 14.77], [-7.36, -4.25, 14.77], [-2.94, 3.4, 14.77], [-7.36, 0.85, 14.77], [-4.41, 0.85, 14.77], [-5.88, -1.7, 14.77], [-8.83, -5.1, 15.81], [-5.88, 0.0, 15.81], [-4.28, 2.47, 15.92], [-4.55, -2.63, 15.92], [-2.94, 0.16, 15.92], [-7.22, -2.63, 15.92], [-1.61, 2.47, 15.92], [-8.83, 0.16, 15.92], [-5.88, 3.4, 16.57], [-8.83, -1.7, 16.57], [-5.88, -3.4, 17.17], [-2.94, 1.7, 17.17], [-8.83, -5.1, 17.77], [-5.88, 0.0, 17.77], [-1.61, 0.93, 18.43], [-7.22, -4.17, 18.43], [-2.94, 3.24, 18.43], [-7.49, 0.93, 18.43], [-4.28, 0.93, 18.43], [-5.88, -1.85, 18.43], [-5.88, 3.4, 18.54], [-8.83, -1.7, 18.54], [-7.36, -2.55, 19.58], [-4.41, -2.55, 19.58], [-8.83, 0.0, 19.58], [-4.41, 2.55, 19.58], [-1.47, 2.55, 19.58], [-2.94, 0.0, 19.58], [-5.88, -3.4, 20.61], [-2.94, 1.7, 20.61], [-10.16, -0.93, 20.72], [-1.61, -0.93, 20.72], [-8.83, -3.24, 20.72], [-4.28, -0.93, 20.72], [-7.49, -0.93, 20.72], [-5.88, 1.85, 20.72], [-11.77, 0.0, 21.29], [-5.89, -0.0, 21.31], [-2.94, -1.69, 21.95], [-8.83, -1.7, 21.96], [-5.91, -3.41, 22.59], [-2.92, 1.71, 22.6], [-7.5, -2.45, 23.23], [-4.29, -2.47, 23.25], [-8.82, -0.17, 23.24], [-4.57, 2.62, 23.22], [-10.13, -2.45, 23.21], [-2.95, -0.18, 23.23], [-2.94, 5.09, 23.26], [-5.89, -0.02, 23.32], [-4.42, -0.83, 24.32], [-4.34, 4.28, 24.34], [-5.88, 1.66, 24.29], [-10.37, -0.82, 24.35], [-7.36, -0.84, 24.32], [-8.84, -3.47, 24.32], [-5.91, 3.35, 25.5], [-8.82, -1.71, 25.5], [-7.23, 0.77, 25.54], [-7.38, -4.25, 25.39], [-5.89, -1.58, 25.57], [-1.45, 0.84, 25.39], [-4.55, 0.77, 25.55], [-2.95, 3.42, 25.41], [-9.07, 0.03, 26.76], [-2.72, 0.07, 26.74], [-5.9, -0.02, 26.81], [-2.96, 0.02, 52.68], [-1.49, -0.85, 51.53], [-2.96, 1.66, 51.46], [-4.43, 0.84, 50.22], [-2.96, 3.36, 50.29], [-4.43, 4.21, 48.99], [-2.96, 1.69, 48.95], [-2.96, -0.02, 47.66], [-4.43, 2.54, 47.66], [-4.43, 0.83, 46.32], [-2.96, 3.38, 46.32], [-4.43, 4.23, 45.04], [-2.96, 1.68, 45.04], [-4.43, 0.83, 43.75], [-2.96, 3.38, 43.75], [-2.96, -0.02, 42.42], [-4.43, 2.53, 42.42], [-4.43, 4.23, 41.09], [-2.96, 1.68, 41.09], [-4.43, 0.83, 39.8], [-2.96, 3.38, 39.8], [-4.43, 4.23, 38.51], [-2.96, 1.68, 38.51], [-2.96, -0.02, 37.19], [-4.43, 2.53, 37.19], [-4.43, 0.83, 35.86], [-2.96, 3.38, 35.86], [-4.43, 4.23, 34.57], [-2.96, 1.68, 34.57], [-4.43, 0.83, 33.28], [-2.96, 3.38, 33.28], [-2.96, -0.02, 31.94], [-4.43, 2.53, 31.94], [-4.44, 4.22, 30.61], [-2.96, 1.68, 30.6], [-4.43, 0.83, 29.33], [-2.96, 3.39, 29.31], [-1.53, -0.9, 28.09], [-2.96, 1.68, 28.03], [-4.31, 2.6, 26.67], [-5.9, 0.02, 52.68], [-4.43, -0.85, 51.53], [-5.9, 1.66, 51.46], [-7.37, 0.84, 50.22], [-5.9, 3.36, 50.29], [-4.43, -0.88, 48.99], [-5.9, 1.69, 48.95], [-5.9, -0.02, 47.66], [-4.43, -2.56, 47.66], [-7.37, 0.83, 46.32], [-5.9, 3.38, 46.32], [-4.43, -0.87, 45.04], [-5.9, 1.68, 45.04], [-7.37, 0.83, 43.75], [-5.9, 3.38, 43.75], [-5.9, -0.02, 42.42], [-7.37, 2.53, 42.42], [-4.43, -0.87, 41.09], [-5.9, 1.68, 41.09], [-7.37, 0.83, 39.8], [-5.9, 3.38, 39.8], [-4.43, -0.87, 38.51], [-5.9, 1.68, 38.51], [-5.9, -0.02, 37.19], [-7.37, 2.53, 37.19], [-7.37, 0.83, 35.86], [-5.9, 3.38, 35.86], [-4.43, -0.87, 34.57], [-5.9, 1.68, 34.57], [-7.37, 0.83, 33.28], [-5.9, 3.38, 33.28], [-5.9, -0.02, 31.95], [-7.37, 2.53, 31.95], [-4.43, -0.87, 30.62], [-5.9, 1.68, 30.61], [-7.38, 0.83, 29.34], [-5.91, 3.38, 29.33], [-4.46, -0.86, 28.04], [-5.9, 1.65, 28.03], [-7.41, 2.5, 26.7], [-8.84, 0.02, 52.68], [-7.37, -0.85, 51.53], [-8.84, 1.66, 51.46], [-7.37, -4.25, 50.22], [-5.9, -1.74, 50.29], [-7.37, -0.88, 48.99], [-5.9, -3.4, 48.95], [-8.84, -0.02, 47.66], [-7.37, -2.56, 47.66], [-10.32, 0.83, 46.32], [-5.9, -1.72, 46.32], [-7.37, -0.87, 45.04], [-8.85, 1.68, 45.04], [-10.32, 0.83, 43.75], [-5.9, -1.72, 43.75], [-8.85, -0.02, 42.42], [-7.37, -2.57, 42.42], [-7.37, -0.87, 41.09], [-8.85, 1.68, 41.09], [-10.32, 0.83, 39.8], [-5.9, -1.72, 39.8], [-7.37, -0.87, 38.51], [-8.85, 1.68, 38.51], [-8.85, -0.02, 37.19], [-7.37, -2.57, 37.19], [-10.32, 0.83, 35.86], [-5.9, -1.72, 35.86], [-7.37, -0.87, 34.57], [-8.85, 1.68, 34.57], [-10.32, 0.83, 33.28], [-5.9, -1.72, 33.28], [-8.85, -0.02, 31.94], [-7.38, -2.57, 31.95], [-7.36, -0.86, 30.63], [-8.85, 1.68, 30.62], [-10.33, 0.83, 29.33], [-5.9, -1.72, 29.35], [-7.34, -0.85, 28.04], [-8.85, 1.68, 28.05], [-7.41, -2.68, 26.7], [-0.01, 0.02, 52.68], [-10.31, -0.85, 51.53], [-8.84, -3.43, 51.46], [-1.49, 0.84, 50.22], [-8.85, -1.74, 50.29], [-10.32, -0.88, 48.99], [-8.85, -3.4, 48.95], [-2.96, 5.07, 47.66], [-1.49, 2.54, 47.66], [-1.49, 0.83, 46.32], [-8.85, -1.72, 46.32], [-10.32, -0.87, 45.04], [-8.85, -3.42, 45.04], [-1.49, 0.83, 43.75], [-8.85, -1.72, 43.75], [-2.96, 5.08, 42.42], [-1.49, 2.53, 42.42], [-10.32, -0.87, 41.09], [-8.85, -3.42, 41.09], [-1.49, 0.83, 39.8], [-8.85, -1.72, 39.8], [-10.32, -0.87, 38.51], [-8.85, -3.42, 38.51], [-2.96, 5.08, 37.19], [-1.49, 2.53, 37.19], [-1.49, 0.83, 35.86], [-8.85, -1.72, 35.86], [-10.32, -0.87, 34.57], [-8.85, -3.42, 34.57], [-1.49, 0.83, 33.28], [-8.85, -1.72, 33.28], [-2.96, 5.08, 31.94], [-1.49, 2.53, 31.94], [-10.33, -0.87, 30.62], [-8.85, -3.42, 30.63], [-1.48, 0.83, 29.32], [-8.84, -1.72, 29.36], [-10.28, -0.9, 28.1], [-8.85, -3.37, 28.09], [-1.52, 2.52, 26.67]], "largest_force_eV_per_A": 0.026}, "notes_on_the_results": {"warnings": ["The slab of ZnGa₂O₄ carries a field, by which its levels are put 1.37 eV lower at the interface than in its middle. The values are less sure for that.", "Alone, the slab of ZnGa₂O₄ has states deep in its gap, as a face that isn't fully reconstructed does. Its bare levels, the dipole and the work may therefore be far from a real surface's, and so may the line-up where the crystals hardly bond.", "Alone, the slab of MgMoN₂ has states deep in its gap, as a face that isn't fully reconstructed does. Its bare levels, the dipole and the work may therefore be far from a real surface's, and so may the line-up where the crystals hardly bond.", "The joined cell has next to no gap in r²SCAN, so the offsets depend on how the states there are filled.", "The joined cell has rearranged, moving an atom of Zn in ZnGa₂O₄ by 1.8 Å, and another search could end elsewhere."]}, "run_times": ["structure search with the learned potential PET-MAD and D3 (272 atoms): 867 s on 16 vCPUs (AMD EPYC).", "r²SCAN+rVV10 potentials and edges of a bulk crystal in our DFT code, 2 runs (8 to 14 atoms): 4 s each on 16 vCPUs (AMD EPYC).", "HSE06 band edges of a bulk crystal in our DFT code, 2 runs (8 to 14 atoms): 5 to 18 s each on 16 vCPUs (AMD EPYC, Intel Xeon).", "r²SCAN+rVV10 relaxation of a slab in our DFT code, 3 runs (112 to 272 atoms): 103 to 1,426 s each on 16 vCPUs (AMD EPYC).", "r²SCAN+rVV10 single point of a slab in our DFT code, 3 runs (112 to 272 atoms): 119 to 477 s each on 16 vCPUs (AMD EPYC, Intel Xeon)."]}